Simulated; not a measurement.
{"property": "migration barrier, by several methods", "host": "InP", "host_structure": "zinc-blende", "defect": "interstitial Ru", "charge": 0, "unpaired_electrons": 2, "definition": "The highest point of the lowest path that was found on which the guest can travel without end in at least one direction, counted from the defect's lowest form (a form is a relaxed local minimum), at a fixed charge and spin. As for diffusion in equilibrium, the path needn't pass through that form, though a guest that starts there has to get out of it first. The guest may take a host atom's site while that atom stays beside it (within 3.3 Å for the lowest form, unless the path has a lower one, and about 4.7 Å on the way, or 0.3 Å more in the larger cell). It leaves out the energy to form the defect, and any trapping at others. That path is r²SCAN's, for travel in all three dimensions. A rough first look in r²SCAN tried the charges +4, +3, +2, +1 and 0. This one was taken as the lowest of those over part of the gap. It needn't be the stable one at a given Fermi level.", "in_every_method": "The structures are r²SCAN's, in fixed supercells on the host's r²SCAN lattice, and the other methods' values are at those. A method shares the doubts of those that it builds on. There is no zero-point, thermal or spin–orbit term, and the two functionals have no added dispersion term. The number of unpaired electrons is held.", "check_against_measurements": "The measured barriers were of guests and vacancies, mostly in silicon, all under 2.1 eV, and none of a halogen. RPA+ and CCSD(T) came no nearer than r²SCAN. The search can miss a lower form or path, which no later method would mend, and a measured barrier can include trapping or be along a harder direction.", "methods": [{"method": "r²SCAN", "program": "dft", "how": "Plane-wave PAW DFT, on the host's r²SCAN lattice, with the supercell fixed and all atoms free. Forms were relaxed from many starts and joined by climbing-image elastic bands, in r²SCAN at 420 eV, in 64 sites with 2×2×2 k-points. The search then went on from its low forms and hops in 216 sites with one mean-value k-point. In all it took 153 relaxations and 103 bands in r²SCAN. r²SCAN's barrier is from single points on the deciding structures, at 520 eV with 2×2×2 k-points. Those runs were made earlier, and aren't among the times below.", "known_error": "It missed 20 measured barriers in covalent semiconductors by 0.11 eV on average (at worst 0.75 too low).", "barrier_eV": 0.5}, {"method": "HSE06", "program": "dft", "how": "r²SCAN's value, plus the change from r²SCAN to HSE06 in self-consistent single points, in 64 sites at 520 eV with 2×2×2 k-points.", "known_error": "It missed 20 measured barriers in covalent semiconductors by 0.14 eV on average (at worst 0.76 too low).", "barrier_eV": 0.49}, {"method": "RPA+ on r²SCAN's orbitals", "program": "dft", "how": "r²SCAN's value, plus the change from r²SCAN to exact exchange with random-phase correlation and a local short-range correction, evaluated once on r²SCAN's orbitals. That is for the whole cell of 64 sites at 500 eV, without the cores' correlation, at the one k-point (½, ½, 0).", "known_error": "It missed 19 measured barriers in covalent semiconductors by 0.11 eV on average (at worst 0.78 too low). Another k-point moved its change by up to 0.24 eV in a test with a small gap, and by 0.03 or less in four others.", "barrier_eV": 0.51, "each_run_with_its_scf": ["30.2 minutes on 32 vCPUs, with 26 GiB", "31.9 minutes on 32 vCPUs, with 26 GiB"]}, {"method": "RPA+ on HSE06's orbitals", "program": "dft", "how": "HSE06's value, plus the change from HSE06 to exact exchange with random-phase correlation and a local short-range correction, evaluated once on HSE06's orbitals. That is for the whole cell of 64 sites at 500 eV, without the cores' correlation, at the one k-point (½, ½, 0).", "known_error": "It missed 20 measured barriers in covalent semiconductors by 0.11 eV on average (at worst 0.77 too low). Other k-points moved its change by up to 0.05 eV in five hops in Si and Ge.", "barrier_eV": 0.51, "each_run_with_its_scf": ["38.2 minutes on 32 vCPUs, with 39 GiB", "38.8 minutes on 32 vCPUs, with 39 GiB"]}, {"method": "CCSD(T) embedded in RPA+", "program": "dft", "how": "The value in RPA+ on HSE06's orbitals, plus the change when coupled cluster with singles, doubles and perturbative triples replaces it for 50 electrons on and around 1 Ru, 3 P and 1 In, in the same cell and at the same k-point. It keeps about 8 to 11 virtual natural orbitals for each occupied one, with an MP2 correction for more. The rest of the crystal stays in RPA+.", "known_error": "It missed 20 measured barriers in covalent semiconductors by 0.11 eV on average (at worst 0.73 too low). A larger region or more virtual orbitals moved it by up to 0.03 eV in five simple closed-shell hops.", "doubts": ["Some of these results are doubtful; see the notes after them."], "barrier_eV": 0.61, "each_run_with_its_scf_and_rpa": ["89.9 minutes on 60 vCPUs, with 71 GiB", "58.8 minutes on 60 vCPUs, with 72 GiB"], "notes_on_the_results": {"doubts": ["The region's orbitals weren't clearly set apart from the rest in both structures, so the two regions may not be alike.", "The program warned of embedding_open_shell_cut, as given below."]}}], "warnings_in_those_runs": {"correlation_precision": "With these settings, the correlated method runs partly below double precision.", "embedding_open_shell_cut": "Energy differences, such as spin gaps, can be wrong by several tenths of an eV."}, "structures": {"about": "r²SCAN's places in the smaller cell, in Å, of the atoms near the change, at the minimum and then at the saddle, where like atoms are paired by nearness. The saddle needn't lie beside the minimum, so the arrows needn't show a single hop, and an atom's periodic image may be nearer to the guest than the place that is shown. A star marks CCSD(T)'s region.", "unit_cell_ang": [[5.907, 0.0, 0.0], [0.0, 5.907, 0.0], [0.0, 0.0, 5.907]], "supercell_ang": [[0.0, 0.0, 11.814], [11.814, 0.0, 0.0], [0.0, 11.814, 0.0]], "atoms": ["Ru* 0.00 0.00 0.00 → -0.38 -0.97 -0.38", "P* 1.95 -1.01 -1.02 → 1.86 -1.01 -1.12", "P* -1.02 -1.01 1.94 → -1.12 -1.01 1.85", "P* -1.02 1.96 -1.02 → -1.07 1.85 -1.07", "In* 0.37 -2.66 0.36 → 0.66 -2.99 0.65", "In 0.36 0.37 -2.67 → 0.45 0.48 -2.70", "In -2.67 0.38 0.35 → -2.69 0.48 0.45", "In -2.54 -2.53 -2.55 → -2.40 -2.37 -2.41", "P -1.10 -4.08 -1.11 → -1.02 -4.04 -1.02"]}, "run_times": ["r²SCAN single point, in the DFT code, 2 runs (65 atoms): 44 to 51 s each on 16 vCPUs (AMD EPYC).", "HSE06 single point, in the DFT code, 2 runs (65 atoms): 444 to 452 s each on 16 vCPUs (AMD EPYC).", "RPA+ single point on r²SCAN's orbitals, in the DFT code, 2 runs (65 atoms): 1,813 to 1,917 s each on 32 vCPUs (AMD EPYC).", "RPA+ single point on HSE06's orbitals, in the DFT code, 2 runs (65 atoms): 2,296 to 2,327 s each on 32 vCPUs (AMD EPYC).", "CCSD(T) within RPA+ single point on HSE06's orbitals, in the DFT code, 2 runs (65 atoms): 3,528 to 5,396 s each on 60 vCPUs (AMD EPYC, Intel Xeon)."]}